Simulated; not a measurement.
{"formula": "Ca2Pt5Si3", "space_group": "Ibam", "property": "Bader charges", "method": {"name": "r²SCAN, with Bader's analysis of the density", "program": "our DFT code", "known_error": "In our tests on over 100 crystals, our DFT code's and VASP's mean charges of an element differed by 0.01 e in the median, and by about 0.3 e at most, in perchlorates, where our DFT code's match a calculation with all the electrons."}, "notes": ["Sites are numbered by element in the order of the structure's list, and are given only where an element's atoms differ by 0.05 e or more.", "A Bader charge is not an oxidation state: in a salt it's usually smaller, and in an alloy it also counts how the atoms share the space.", "Our own script averages the atoms' charges, and gives any maximum of the density on a bond between two like atoms of a non-metal or metalloid to those atoms.", "Electrons between the atoms, as in an electride, count as an atom's unless the density has a maximum there.", "The values leave out spin–orbit coupling."], "values": {"mean_charges_e": {"Ca": 1.46, "Pt": -1.35, "Si": 1.28}, "charges_of_unlike_sites_e": {"Pt1": -1.17, "Pt2": -1.08, "Pt3": -1.72}, "mean_basin_volumes_Å3": {"Ca": 12.8, "Pt": 23.9, "Si": 11.1}}, "structure": {"cell": {"a": 9.532, "b": 13.044, "c": 5.73}, "sites": [["Ca", "8j", 0.2343, 0.3682, 0], ["Pt", "4a", 0, 0, 0.25], ["Pt", "8g", 0, 0.2173, 0.25], ["Pt", "8j", 0.1143, 0.6202, 0], ["Si", "4b", 0.5, 0, 0.25], ["Si", "8j", 0.1414, 0.1129, 0]], "relaxed_in": "r²SCAN", "starting_structure": "a guess, made by putting other elements into another crystal's structure, and relaxing or resizing it with learned potentials"}, "ground_state": {"method": "r²SCAN", "program": "our DFT code", "energy_above_hull_meV_per_atom": 17, "magnetic_order": "none"}, "run_times": {"this_property": ["Our DFT code, r²SCAN single point with Bader charges (20 atoms, 288 k-points): 24 s on 16 vCPUs (AMD EPYC)."]}}